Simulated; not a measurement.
{"material": "I4/mmm VNi₃(101) on P6₃mc ZnS(10-10) [4H polytype]", "family": "metals on semiconductors and insulators", "design": {"substrate": "ZnS P6_3mc", "film": "VNi3", "fit": 1}, "method": "One abrupt interface between two stoichiometric slabs in vacuum, at 0 K, with the film strained to the substrate. Indices are on the axes of each space group's standard setting. Each crystal was relaxed beforehand in r²SCAN+rVV10 in VASP. The learned potential PET-MAD ranked its faces and endings, and with D3 chose the arrangement, and but for magnetic metals and some other magnets set the film's thinning and inner displacements and each slab's far face, which DFT holds as they are. r²SCAN+rVV10 in our DFT code (PAW, 480 eV, dipole correction) relaxed up to 6 Å on each side of the interface, and the same atoms of each slab alone, for up to three pairs of endings. The values are those of the pair with the highest work of separation less the cost of its two cuts, which is the potential's less what the bare slabs gain in DFT. Band edges are those of the unstrained bulk crystals in HSE06, plus any spin–orbit shift from r²SCAN in VASP, lined up by the atoms' potentials in each slab's middle, and followed to the interface along any field there.", "check_against_measurements": {"summary": "The barriers were compared with published measurements on 249 pairs, whatever face was measured and with a pair's two barriers related by its measured gap, and were 0.45 eV off for electrons and 0.53 for holes (root mean square), with the largest misses on wide gaps. Their differences between two substrates under one metal beat predicting none, though for electrons only narrowly without the gaps of over 5 eV, but those between two metals on one substrate didn't: they were 0.44 eV off against 0.38, though 70% of those measured at 0.2 eV or more had the right sign. The works were compared with those of 62 pairs, mostly from liquid drops on ceramics or glass and then raised by 28% (the median by which the solid metals' calculated surface energies exceed their liquids' measured surface tensions), and were 0.76 J/m² too high on average, most of all on nitrides, SiC and diamond, and their differences were worse than predicting none (1.04 against 0.54 J/m²). The dipole is unchecked. Where two metals' barriers were calculated to differ by 0.65 eV or more, the measured difference was typically a third of that, so a ranking of metals is the calculation's, and may not hold in real contacts. The 25 electron barriers that were calculated at 0.6 eV or less, with 1.5 eV or more for holes, were 0.5 eV too low on average. About a fifth of the library was added after this comparison: most of its magnets, ordered alloys and semimetals, every crystal of over 24 atoms, and those with Pr, Nd or a noble gas. Eleven electron barriers with those metals, seven of them Cr's, were then 0.77 eV off, or 0.43 without Cr on BN, which was 2.2 eV too low. Three more were stopped unfinished.", "properties": {"electron barrier": {"bar": "missed, with an error in a change of substrate of 0.63 eV, against a bar of 0.40 and 1.31 for predicting no change", "least_change_taken_as_resolved": "0.65 eV"}, "hole barrier": {"bar": "missed, with an error in a change of substrate of 0.80 eV, against a bar of 0.40 and 1.71 for predicting no change", "least_change_taken_as_resolved": "0.8 eV"}}, "failed": {"a barrier's change between two metals on one substrate": "an error of 0.44 eV, against a bar of 0.40 and 0.38 for predicting no change", "work of separation": "an error in a change of 1.04 J/m², against a bar of 0.45 and 0.54 for predicting no change"}}, "known_limit": "Against measurements of liquid metals on crystals with a gap, this method's works of separation did worse than predicting no change. They are those of ideal, clean faces, and can be many times the measured ones, above all on diamond, SiC and nitrides.", "warnings": ["Nothing tests how far the two crystals would react in time, or whether this interface could be grown. Other faces, endings or oxygen contents can give very different values."], "caution": "Some of these results are doubtful; see the notes after them.", "substrate": {"formula": "ZnS", "space_group": "P6_3mc", "lattice_lengths_A": [3.796, 3.796, 12.425], "face": "(10-10)", "cells_in_the_ending": 1, "outer_planes_before_relaxing": "ZnS, Zn₂S₂ at 1.1 Å, ZnS at 2.2 Å", "on_the_relaxed_bare_face": "each element's outermost atom lies at a depth of 0.0 Å for S and 0.7 Å for Zn", "hse06_gap_eV": 3.44, "r2scan_rvv10_gap_without_spin_orbit_coupling_eV": 2.73, "spin_orbit_coupling_included": true, "bare_ionisation_energy_eV": 6.83, "bare_electron_affinity_eV": 3.39}, "film": {"formula": "VNi3", "space_group": "I4/mmm", "lattice_lengths_A": [3.484, 3.484, 7.109], "face": "(101)", "cells_in_the_ending": 1, "outer_planes_before_relaxing": "Ni, V at 0.8 Å, Ni at 1.6 Å, Ni at 2.3 Å", "on_the_relaxed_bare_face": "each element's outermost atom lies at a depth of 0.0 Å for Ni and 0.8 Å for V", "note": "The lattice lengths are the unstrained crystal's, and the bare levels the strained film's.", "bare_work_function_eV": 4.78}, "fit": "7 cells of VNi₃(101) on 2 of ZnS(10-10), with [10-1] along [1-210], in 94.3 Å² and 208 atoms; the film is strained by +1.9% and −4.1% in the plane and +0.6% along its normal", "values": {"electron_barrier_eV": 1.12, "hole_barrier_eV": 2.32, "work_of_separation_J_per_m2": 2.24, "shortest_distance_across_A": 2.16, "interface_dipole_eV": 0.27}, "standard_errors": {}, "definitions": {"electron_barrier_eV": "The substrate's conduction edge less the Fermi level.", "hole_barrier_eV": "The Fermi level less the substrate's valence edge.", "work_of_separation_J_per_m2": "The energy to part the interface into two relaxed slabs, with the film still strained.", "shortest_distance_across_A": "The shortest distance between an atom of the substrate and one of the film.", "interface_dipole_eV": "How far joining raises the film's levels against the substrate's, from where a common vacuum level puts them."}, "search": ["the learned potential PET-MAD, with D3's dispersion, relaxed 30 placings of 3 pairs of endings, and has a work of separation of 2.37 J/m² for this one", "ZnS ends, before relaxing and in one cell of its face, in ZnS, Zn₂S₂ at 1.1 Å, ZnS at 2.2 Å", "VNi₃ ends, before relaxing and in one cell of its face, in Ni, V at 0.8 Å, Ni at 1.6 Å, Ni at 2.3 Å", "this ZnS is the 4H polytype, with four planes of anions to a repeat"], "other_endings": ["in the same DFT with VNi₃ ending in Ni, Ni at 0.8 Å, V at 1.6 Å, Ni at 2.3 Å, which ranks 0.17 J/m² behind: electron barrier 1.36 eV, hole barrier 2.08 eV, dipole −0.06 eV and work of separation 2.08 J/m², with a bare work function of 4.69 eV for VNi₃ and Ni–S nearest across (its joined cell's furthest atom, of Zn, moved 1.58 Å; less sure, for a rearranged joined cell)", "in the same DFT with VNi₃ ending in V, Ni at 0.8 Å, Ni at 1.6 Å, Ni at 2.3 Å, which ranks 0.49 J/m² behind: electron barrier 1.03 eV, hole barrier 2.41 eV, dipole −0.85 eV and work of separation 1.82 J/m², with a bare work function of 3.57 eV for VNi₃ and Ni–S nearest across (its joined cell's furthest atom, of Zn, moved 1.10 Å)"], "bonding": "shortest distance across 2.16 Å (Ni–S, the film's atom first); contacts within 1.17 times their covalent radii and 0.7 Å of both atoms' shortest: Ni–S 10.6 per nm² at 2.16–2.64 Å, Ni–Zn 13.8 per nm² at 2.29–2.74 Å, V–S 4.2 per nm² at 2.39–2.63 Å, V–Zn 5.3 per nm² at 2.68–2.89 Å", "structure": {"cell_A": [[-7.592, 0.0, 0.0], [-3.796, -12.425, 0.0], [0.0, 0.0, 44.8]], "symbols": "Zn S Zn Zn S S Zn S Zn S Zn Zn S S Zn S Zn S Zn Zn S S Zn S Zn S Zn Zn S S Zn S Zn S Zn Zn S S Zn S Zn S Zn Zn S S Zn S Zn S Zn Zn S S Zn S Zn S Zn Zn S S Zn S Zn S Zn Zn S S Zn S Zn S Zn Zn S S Zn S Zn S Zn Zn S S Zn S Zn S Zn Zn S S Zn S Ni Ni V Ni Ni Ni V Ni Ni Ni V Ni Ni Ni V Ni Ni Ni V Ni Ni Ni V Ni Ni Ni V Ni Ni Ni V Ni Ni Ni V Ni Ni Ni V Ni Ni Ni V Ni Ni Ni V Ni Ni Ni V Ni Ni Ni V Ni Ni Ni V Ni Ni Ni V Ni Ni Ni V Ni Ni Ni V Ni Ni Ni V Ni Ni Ni V Ni Ni Ni V Ni Ni Ni V Ni Ni Ni V Ni Ni Ni V Ni Ni Ni V Ni Ni Ni V Ni Ni Ni V Ni Ni Ni V Ni", "substrate_atoms": 96, "positions_from_the_learned_potential_A": [[-7.59, -9.76, 7.36], [-7.6, -11.8, 6.68], [-5.7, -0.19, 7.74], [-5.7, -6.42, 8.49], [-5.7, -2.47, 7.82], [-5.7, -8.59, 7.91], [-3.8, -2.88, 8.96], [-3.8, -5.4, 9.07], [-5.7, -9.45, 10.19], [-5.7, -11.73, 10.06], [-7.59, -0.02, 11.21], [-7.59, -6.23, 11.28], [-7.59, -2.34, 11.24], [-7.59, -8.56, 11.2], [-5.69, -3.11, 12.32], [-5.69, -5.44, 12.32], [-7.59, -9.32, 13.41], [-7.59, -11.65, 13.41], [-5.69, -0.0, 14.51], [-5.69, -6.22, 14.51], [-5.69, -2.33, 14.51], [-5.69, -8.54, 14.51], [-3.8, -3.11, 15.61], [-3.8, -5.44, 15.61], [-5.69, -9.32, 16.7], [-5.69, -11.65, 16.7], [-7.59, -0.0, 17.8], [-7.59, -6.22, 17.8], [-7.59, -2.33, 17.8], [-7.59, -8.54, 17.8], [-5.69, -3.11, 18.89], [-5.69, -5.44, 18.89], [-7.59, -9.32, 19.99], [-7.59, -11.65, 19.99], [-9.48, -12.38, 21.11], [-5.64, -6.29, 21.0], [-5.7, -2.3, 21.08], [-5.71, -8.58, 21.17], [-3.8, -3.05, 22.14], [-3.82, -5.39, 22.1], [-5.74, -9.37, 23.38], [-5.8, -11.65, 23.24], [-3.98, -12.27, 24.47], [-7.47, -6.29, 24.15], [-7.66, -2.38, 24.32], [-7.66, -8.68, 24.83], [-5.86, -1.38, 25.58], [-5.62, -5.3, 25.63], [-3.8, -9.76, 7.36], [-3.8, -11.8, 6.68], [-1.9, -0.19, 7.74], [-9.49, -6.42, 8.49], [-1.9, -2.47, 7.82], [-9.49, -8.59, 7.91], [-7.59, -2.88, 8.96], [-7.6, -5.4, 9.07], [-9.49, -9.45, 10.19], [-9.49, -11.73, 10.06], [-3.8, -0.02, 11.21], [-3.8, -6.23, 11.28], [-3.8, -2.34, 11.24], [-3.8, -8.56, 11.2], [-1.9, -3.11, 12.32], [-1.9, -5.44, 12.32], [-3.8, -9.32, 13.41], [-3.8, -11.65, 13.41], [-1.9, -0.0, 14.51], [-9.49, -6.22, 14.51], [-1.9, -2.33, 14.51], [-9.49, -8.54, 14.51], [-7.59, -3.11, 15.61], [-7.59, -5.44, 15.61], [-9.49, -9.32, 16.7], [-9.49, -11.65, 16.7], [-3.8, -0.0, 17.8], [-3.8, -6.22, 17.8], [-3.8, -2.33, 17.8], [-3.8, -8.54, 17.8], [-1.9, -3.11, 18.89], [-1.9, -5.44, 18.89], [-3.8, -9.32, 19.99], [-3.8, -11.65, 19.99], [-1.9, -0.0, 21.06], [-1.92, -6.24, 21.05], [-1.87, -2.34, 21.09], [-9.48, -8.55, 21.15], [-7.56, -3.16, 22.15], [-7.53, -5.49, 22.07], [-9.53, -9.34, 23.35], [-9.54, -11.63, 23.29], [-7.63, -12.09, 24.66], [-3.88, -6.26, 24.18], [-3.93, -2.22, 24.35], [-3.84, -8.53, 24.41], [-2.02, -3.1, 25.47], [-1.85, -5.35, 24.96], [-7.07, -12.16, 38.12], [-5.58, -10.39, 37.31], [-7.89, -10.39, 36.7], [-6.35, -12.16, 35.8], [-4.84, -10.39, 35.03], [-7.13, -10.39, 34.28], [-5.61, -12.16, 33.48], [-7.88, -12.16, 32.71], [-6.35, -10.39, 31.93], [-4.84, -12.17, 31.17], [-7.1, -12.18, 30.37], [-5.58, -10.39, 29.6], [-7.85, -10.36, 28.79], [-6.35, -12.14, 27.97], [-0.98, -1.4, 27.25], [-7.11, -10.36, 26.39], [-3.27, -10.39, 38.12], [-9.38, -8.61, 37.31], [-4.1, -8.61, 36.7], [-10.15, -10.39, 35.8], [-8.64, -8.61, 35.03], [-3.34, -8.61, 34.28], [-9.4, -10.39, 33.48], [-4.08, -10.39, 32.71], [-10.15, -8.61, 31.93], [-8.62, -10.39, 31.14], [-3.3, -10.38, 30.42], [-9.36, -8.6, 29.6], [-4.08, -8.62, 28.84], [-10.14, -10.33, 28.09], [-8.63, -12.03, 27.3], [-3.47, -8.67, 26.52], [-7.07, -8.61, 38.12], [-5.58, -6.84, 37.31], [-7.89, -6.84, 36.7], [-6.35, -8.61, 35.8], [-4.84, -6.84, 35.03], [-7.13, -6.84, 34.28], [-5.61, -8.61, 33.48], [-7.88, -8.61, 32.71], [-6.35, -6.84, 31.93], [-4.84, -8.61, 31.16], [-7.1, -8.61, 30.4], [-5.6, -6.84, 29.59], [-7.86, -6.87, 28.71], [-6.34, -8.65, 28.03], [-4.84, -10.42, 27.29], [-7.05, -7.0, 26.39], [-3.27, -6.84, 38.12], [-1.78, -5.06, 37.31], [-4.1, -5.06, 36.7], [-2.56, -6.84, 35.8], [-8.64, -5.06, 35.03], [-3.34, -5.06, 34.28], [-9.4, -6.84, 33.48], [-4.08, -6.84, 32.71], [-2.56, -5.06, 31.93], [-8.62, -6.83, 31.13], [-3.31, -6.83, 30.39], [-1.79, -5.06, 29.55], [-4.08, -5.06, 28.77], [-2.56, -6.89, 28.02], [-8.65, -8.66, 27.22], [-3.43, -5.18, 26.5], [-7.07, -5.06, 38.12], [-5.58, -3.29, 37.31], [-7.89, -3.29, 36.7], [-6.35, -5.06, 35.8], [-4.84, -3.29, 35.03], [-7.13, -3.29, 34.28], [-5.61, -5.06, 33.48], [-7.88, -5.06, 32.71], [-6.35, -3.29, 31.93], [-4.84, -5.06, 31.13], [-7.11, -5.05, 30.35], [-5.58, -3.29, 29.55], [-7.87, -3.29, 28.71], [-6.4, -5.07, 28.01], [-4.84, -6.91, 27.34], [-7.19, -3.3, 26.4], [-3.27, -3.29, 38.12], [-1.78, -1.51, 37.31], [-4.1, -1.51, 36.7], [-2.56, -3.29, 35.8], [-1.05, -1.51, 35.03], [-3.34, -1.51, 34.28], [-1.81, -3.29, 33.48], [-4.08, -3.29, 32.71], [-2.56, -1.51, 31.93], [-1.04, -3.29, 31.12], [-3.3, -3.29, 30.35], [-1.78, -1.52, 29.54], [-4.06, -1.51, 28.75], [-2.55, -3.28, 27.91], [-8.69, -5.16, 27.22], [-3.43, -1.39, 26.44], [-7.07, -1.51, 38.12], [-9.38, -12.16, 37.31], [-4.1, -12.16, 36.7], [-6.35, -1.51, 35.8], [-8.64, -12.16, 35.03], [-10.93, -12.16, 34.28], [-5.61, -1.51, 33.48], [-7.88, -1.51, 32.71], [-10.15, -12.16, 31.93], [-4.83, -1.52, 31.13], [-7.11, -1.53, 30.37], [-9.36, -12.16, 29.59], [-4.08, -12.15, 28.88], [-6.32, -1.52, 28.02], [-4.84, -3.32, 27.24], [-10.91, -12.05, 26.68]], "relaxed_positions_A": [[-7.59, -9.76, 7.36], [-7.6, -11.8, 6.68], [-5.7, -0.19, 7.74], [-5.7, -6.42, 8.49], [-5.7, -2.47, 7.82], [-5.7, -8.59, 7.91], [-3.8, -2.88, 8.96], [-3.8, -5.4, 9.07], [-5.7, -9.45, 10.19], [-5.7, -11.73, 10.06], [-7.59, -0.02, 11.21], [-7.59, -6.23, 11.28], [-7.59, -2.34, 11.24], [-7.59, -8.56, 11.2], [-5.69, -3.11, 12.32], [-5.69, -5.44, 12.32], [-7.59, -9.32, 13.41], [-7.59, -11.65, 13.41], [-5.69, -0.0, 14.51], [-5.69, -6.22, 14.51], [-5.69, -2.33, 14.51], [-5.69, -8.54, 14.51], [-3.8, -3.11, 15.61], [-3.8, -5.44, 15.61], [-5.69, -9.32, 16.7], [-5.69, -11.65, 16.7], [-7.59, -0.0, 17.8], [-7.59, -6.22, 17.8], [-7.59, -2.33, 17.8], [-7.59, -8.54, 17.8], [-5.69, -3.11, 18.89], [-5.69, -5.44, 18.89], [-7.59, -9.32, 19.99], [-7.59, -11.65, 19.99], [-9.49, -12.37, 21.13], [-5.65, -6.28, 21.01], [-5.71, -2.29, 21.07], [-5.71, -8.57, 21.15], [-3.81, -3.03, 22.14], [-3.83, -5.37, 22.1], [-5.77, -9.34, 23.39], [-5.81, -11.62, 23.23], [-4.0, -12.2, 24.5], [-7.46, -6.25, 24.2], [-7.68, -2.34, 24.31], [-7.66, -8.71, 24.86], [-5.87, -1.4, 25.56], [-5.63, -5.28, 25.7], [-3.8, -9.76, 7.36], [-3.8, -11.8, 6.68], [-1.9, -0.19, 7.74], [-9.49, -6.42, 8.49], [-1.9, -2.47, 7.82], [-9.49, -8.59, 7.91], [-7.59, -2.88, 8.96], [-7.6, -5.4, 9.07], [-9.49, -9.45, 10.19], [-9.49, -11.73, 10.06], [-3.8, -0.02, 11.21], [-3.8, -6.23, 11.28], [-3.8, -2.34, 11.24], [-3.8, -8.56, 11.2], [-1.9, -3.11, 12.32], [-1.9, -5.44, 12.32], [-3.8, -9.32, 13.41], [-3.8, -11.65, 13.41], [-1.9, -0.0, 14.51], [-9.49, -6.22, 14.51], [-1.9, -2.33, 14.51], [-9.49, -8.54, 14.51], [-7.59, -3.11, 15.61], [-7.59, -5.44, 15.61], [-9.49, -9.32, 16.7], [-9.49, -11.65, 16.7], [-3.8, -0.0, 17.8], [-3.8, -6.22, 17.8], [-3.8, -2.33, 17.8], [-3.8, -8.54, 17.8], [-1.9, -3.11, 18.89], [-1.9, -5.44, 18.89], [-3.8, -9.32, 19.99], [-3.8, -11.65, 19.99], [-1.9, -0.0, 21.07], [-1.92, -6.24, 21.07], [-1.87, -2.33, 21.09], [-9.48, -8.54, 21.14], [-7.56, -3.16, 22.17], [-7.54, -5.5, 22.08], [-9.54, -9.32, 23.37], [-9.53, -11.6, 23.3], [-7.59, -12.08, 24.69], [-3.88, -6.25, 24.2], [-3.94, -2.17, 24.32], [-3.87, -8.51, 24.41], [-2.05, -3.09, 25.43], [-1.86, -5.32, 24.93], [-7.03, -12.18, 38.15], [-5.54, -10.4, 37.35], [-7.85, -10.4, 36.74], [-6.31, -12.18, 35.83], [-4.8, -10.4, 35.07], [-7.09, -10.4, 34.32], [-5.56, -12.18, 33.52], [-7.84, -12.18, 32.75], [-6.31, -10.4, 31.96], [-4.81, -12.19, 31.19], [-7.07, -12.19, 30.39], [-5.56, -10.4, 29.62], [-7.85, -10.38, 28.81], [-6.34, -12.15, 27.96], [-0.98, -1.4, 27.26], [-7.14, -10.36, 26.43], [-3.23, -10.4, 38.15], [-9.33, -8.63, 37.35], [-4.05, -8.63, 36.74], [-10.11, -10.4, 35.83], [-8.6, -8.63, 35.07], [-3.3, -8.63, 34.32], [-9.36, -10.4, 33.52], [-4.04, -10.4, 32.75], [-10.11, -8.63, 31.96], [-8.59, -10.4, 31.16], [-3.28, -10.4, 30.44], [-9.34, -8.62, 29.62], [-4.07, -8.64, 28.86], [-10.13, -10.34, 28.08], [-8.64, -12.05, 27.3], [-3.47, -8.69, 26.53], [-7.03, -8.63, 38.15], [-5.54, -6.85, 37.35], [-7.85, -6.85, 36.74], [-6.31, -8.63, 35.83], [-4.8, -6.85, 35.07], [-7.09, -6.85, 34.32], [-5.56, -8.63, 33.52], [-7.84, -8.63, 32.75], [-6.31, -6.85, 31.96], [-4.8, -8.62, 31.18], [-7.07, -8.62, 30.42], [-5.58, -6.85, 29.61], [-7.85, -6.88, 28.74], [-6.33, -8.66, 28.03], [-4.83, -10.45, 27.23], [-7.07, -7.0, 26.4], [-3.23, -6.85, 38.15], [-1.74, -5.08, 37.35], [-4.05, -5.08, 36.74], [-2.52, -6.85, 35.83], [-8.6, -5.08, 35.07], [-3.3, -5.08, 34.32], [-9.36, -6.85, 33.52], [-4.04, -6.85, 32.75], [-2.52, -5.08, 31.96], [-8.59, -6.84, 31.15], [-3.29, -6.85, 30.41], [-1.76, -5.08, 29.57], [-4.06, -5.08, 28.79], [-2.56, -6.9, 28.03], [-8.67, -8.66, 27.24], [-3.46, -5.2, 26.49], [-7.03, -5.08, 38.15], [-5.54, -3.3, 37.35], [-7.85, -3.3, 36.74], [-6.31, -5.08, 35.83], [-4.8, -3.3, 35.07], [-7.09, -3.3, 34.32], [-5.56, -5.08, 33.52], [-7.84, -5.08, 32.75], [-6.31, -3.3, 31.96], [-4.8, -5.07, 31.16], [-7.09, -5.07, 30.38], [-5.56, -3.31, 29.57], [-7.86, -3.3, 28.73], [-6.4, -5.09, 28.01], [-4.83, -6.96, 27.36], [-7.22, -3.29, 26.4], [-3.23, -3.3, 38.15], [-1.74, -1.53, 37.35], [-4.05, -1.53, 36.74], [-2.52, -3.3, 35.83], [-1.01, -1.53, 35.07], [-3.3, -1.53, 34.32], [-1.77, -3.3, 33.52], [-4.04, -3.3, 32.75], [-2.52, -1.53, 31.96], [-1.0, -3.3, 31.14], [-3.28, -3.3, 30.37], [-1.77, -1.53, 29.57], [-4.05, -1.53, 28.77], [-2.55, -3.3, 27.91], [-8.72, -5.19, 27.2], [-3.45, -1.42, 26.44], [-7.03, -1.53, 38.15], [-9.33, -12.18, 37.35], [-4.05, -12.18, 36.74], [-6.31, -1.53, 35.83], [-8.6, -12.18, 35.07], [-10.89, -12.18, 34.32], [-5.56, -1.53, 33.52], [-7.84, -1.53, 32.75], [-10.11, -12.18, 31.96], [-4.8, -1.54, 31.15], [-7.09, -1.54, 30.39], [-9.34, -12.18, 29.61], [-4.07, -12.17, 28.9], [-6.32, -1.52, 28.03], [-4.85, -3.32, 27.26], [-10.91, -12.08, 26.69]], "largest_force_eV_per_A": 0.016}, "notes_on_the_results": {"warnings": ["The joined cell has rearranged, moving an atom of Zn in ZnS by 1.7 Å, and another search could end elsewhere."]}, "run_times": ["structure search with the learned potential PET-MAD and D3 (208 atoms): 348 s on 16 vCPUs (Intel Xeon).", "r²SCAN+rVV10 potentials and edges of a bulk crystal in our DFT code (8 atoms): 7 s on 16 vCPUs (AMD EPYC).", "HSE06 band edges of a bulk crystal in our DFT code (8 atoms): 20 s on 16 vCPUs (Intel Xeon).", "r²SCAN+rVV10 relaxation of a slab in our DFT code, 7 runs (96 to 208 atoms): 80 to 2,337 s each on 16 vCPUs (Intel Xeon).", "r²SCAN+rVV10 single point of a slab in our DFT code, 3 runs (208 atoms): 789 to 1,126 s each on 60 vCPUs (Intel Xeon).", "r²SCAN+rVV10 single point of a slab in our DFT code, 4 runs (96 to 112 atoms): 288 to 834 s each on 16 vCPUs (AMD EPYC, Intel Xeon)."]}